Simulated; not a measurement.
{"property": "how strain changes a point defect's energies", "host": "crystalline InGaZnO4 with Ga and Zn ordered", "formula": "InGaZnO4", "defect": "a vacancy of In paired with an interstitial H", "symbol": "v_In–H_i", "method": "Plane-wave PAW DFT, in a supercell of 168 sites with one k-point away from Γ, Gaussian smearing of 0.01 eV and no symmetry, at 0 K and without vibrations, dispersion or spin–orbit coupling. Each charge starts from its own lowest site, structure and spin, which a search of many sites, rebonded shapes and random moves had found in r²SCAN and HSE06, without strain and with an older build. HSE06 relaxed the atoms to 0.005 eV/Å without strain, and to 0.01 at each strain of the series. DD-r²SCAN, r²SCAN and HSEsol each moved the atoms again, without strain. Each method has its own lattice and elastic constants, and its cutoff's middle is 510 eV in HSE06, 570 eV in DD-r²SCAN, 570 eV in r²SCAN and 570 eV in HSEsol. DD-r²SCAN is a dielectric-dependent global hybrid on r²SCAN, whose 24.7% of exact exchange is the inverse of r²SCAN's optical permittivity. Each relaxed cell was searched for lower electronic states, with an open shell's net spin held. A strained one starts from the unstrained structure and magnetic order, so another form may come lower under strain. Dipoles come from the stress less the perfect supercell's, averaged over the defect's own symmetry. Charged formation energies have Kumagai and Oba's correction, with r²SCAN's static permittivity and its slope in the strain. Their dipoles take the band edge's own slope, in place of the program's estimated offset.", "known_error": "Against measurements, and as a share of their mean size, HSE06 missed the volumes of 12 dopants in Si, Ge, GaAs and diamond by 20% on average, the pressure shifts of 16 levels in Si, Ge, GaAs and InP by 19%, and the traceless dipoles of 6 defects in Si and diamond by 26%, with every clear sign right. Most of those levels' shifts are largely the band's own. No other host was checked, and so no oxide or nitride.", "definitions": "Strain and stress are positive in tension. The conventional cell's a lies along x and its b in the plane of x and y, and tensors are listed as xx, yy, zz, yz, xz and xy. The elastic dipole is minus the formation energy's slope in the strain, with the atoms' chemical potentials fixed. The relaxation volume is that energy's slope in the pressure, where 1 Å³ is 6.24 meV/GPa. It's the crystal's change of volume at a fixed number of sites. An atom's listed neighbours are only its nearest, and may leave out bonds that are over about a tenth longer. So these volumes and the series leave out the new site that a vacancy's atom may take elsewhere, which its formation volume and enthalpy would include. A charged defect's values depend on where its electrons go, and have the Fermi level tied to the valence band's top unless they name the conduction band. Where a strain splits either edge, dipoles and slopes take its mean, while the series takes the highest valence state and the lowest conduction one. Under biaxial strain the crystal is a film on the named plane with a free face, and under uniaxial stress a bar along the named direction with free sides, both by linear elasticity. The values hold only for the printed form and its copies under the host's symmetry. Any form on an unlike site or along an unlike bond wasn't strained, though it can lie close in energy and have slopes of the other sign.", "notes": ["By the search it can also take the charge +1 and +2, at which it wasn't strained.", "All the methods share a supercell and k-point that needn't have the host's symmetry. Where an unpaired electron has nearly equal orbitals to choose from, that can pick one or turn the dipole.", "r²SCAN has no value for the charge -1, since its spin was shared out differently."], "host_crystal": {"space_group": "P2/m", "a_b_c_Å": {"HSE06": [5.751, 3.292, 8.862], "DD-r²SCAN": [5.718, 3.272, 8.774], "r²SCAN": [5.758, 3.296, 8.828], "HSEsol": [5.709, 3.269, 8.758]}, "β_in_HSE06_degrees": 103.1, "volume_per_atom_Å3": {"HSE06": 11.67, "DD-r²SCAN": 11.42, "r²SCAN": 11.65, "HSEsol": 11.37}, "bulk_modulus_GPa": {"HSE06": 171, "DD-r²SCAN": 189, "r²SCAN": 176, "HSEsol": 187}, "elastic_constants_in_HSE06_GPa": {"C11": 278, "C12": 146, "C13": 133, "C15": 8, "C22": 283, "C23": 132, "C25": -10, "C33": 206, "C35": 2, "C44": 73, "C46": -11, "C55": 71, "C66": 66}, "band_gap_eV": {"HSE06": 3.03, "DD-r²SCAN": 4.2, "r²SCAN": 1.79, "HSEsol": 3.04}, "gap_under_pressure_meV_per_GPa": {"HSE06": 23.1, "DD-r²SCAN": 23.0, "r²SCAN": 19.7, "HSEsol": 22.7}, "dipole_to_add_per_unit_charge_for_the_conduction_band_in_HSE06_eV": [6.1, 8.3, 1.0, 0.0, 0.0, 0.0]}, "states": [{"charge": -1, "net_spin_μB": 1, "structure_in_HSE06": {"point_group_within_0.04_Å": "m", "in_words": "One H lies between the sites, with 1 O at 0.97 Å. A site of In, which in the perfect crystal has 6 neighbours at a mean 2.19 Å, is empty, with 1 O at 2.15 Å and 5 O at 2.37 to 2.42 Å from its middle. The largest moments, in μB, are 0.87 on O.", "nearest_atoms_Å": ["H 0.47 0.00 -0.39", "O 1.40 0.00 -0.67", "O -1.51 1.77 -0.80", "O -1.52 -1.78 -0.81", "O -2.56 -0.01 1.52", "O 0.59 -1.81 1.57", "O 0.59 1.81 1.58"]}, "Bader_charges_and_volumes_in_HSE06": "H +0.62 e and 2.7 Å³; the perfect host's Ga +1.99 e and 8.0 Å³; the perfect host's In +1.98 e and 11.6 Å³; the perfect host's O -1.33 e and 13.1 Å³; the perfect host's Zn +1.35 e and 9.8 Å³", "elastic_dipole_eV": {"HSE06": [-0.7, 3.1, 1.8, 0.0, 2.0, 0.0], "DD-r²SCAN": [-1.3, 2.6, 2.1, 0.0, 2.1, 0.0], "HSEsol": [-1.1, 2.4, 1.2, 0.0, 2.1, 0.0]}, "relaxation_volume_Å3": {"HSE06": 1.4, "DD-r²SCAN": 1.2, "HSEsol": 0.8}, "relaxation_volume_with_the_Fermi_level_at_the_conduction_band_Å3": {"HSE06": -2.3, "DD-r²SCAN": -2.5, "HSEsol": -2.9}, "slopes_of_the_formation_energy": {"meV_per_%_of_biaxial_strain": {"(0 0 1)": {"HSE06": -2, "DD-r²SCAN": 11, "HSEsol": 0}}, "meV_per_%_of_strain_under_uniaxial_stress": {"[1 0 0]": {"HSE06": 27, "DD-r²SCAN": 33, "HSEsol": 27}}}}, {"charge": -2, "net_spin_μB": 0, "structure_in_HSE06": {"point_group_within_0.1_Å": "m", "in_words": "One H lies between the sites, with 1 O at 0.97 Å. A site of In, which in the perfect crystal has 6 neighbours at a mean 2.19 Å, is empty, with 1 O at 2.14 Å and 5 O at 2.39 to 2.45 Å from its middle.", "nearest_atoms_Å": ["H 0.47 0.01 -0.38", "O 1.40 0.01 -0.67", "O -2.60 -0.01 1.46", "O -1.52 1.81 -0.84", "O -1.52 -1.82 -0.85", "O 0.61 -1.82 1.57", "O 0.61 1.82 1.58"]}, "Bader_charges_and_volumes_in_HSE06": "H +0.62 e and 2.7 Å³", "elastic_dipole_eV": {"HSE06": [-0.3, 3.4, -0.6, 0.0, 1.4, 0.0], "DD-r²SCAN": [-1.0, 2.6, -0.4, 0.0, 1.7, 0.0], "r²SCAN": [-2.1, 1.3, -2.2, 0.0, 2.0, 0.0], "HSEsol": [-0.9, 2.8, -1.0, 0.0, 1.5, 0.0]}, "relaxation_volume_Å3": {"HSE06": 0.4, "DD-r²SCAN": 0.2, "r²SCAN": -1.2, "HSEsol": 0.0}, "relaxation_volume_with_the_Fermi_level_at_the_conduction_band_Å3": {"HSE06": -7.0, "DD-r²SCAN": -7.2, "r²SCAN": -7.5, "HSEsol": -7.3}, "slopes_of_the_formation_energy": {"meV_per_%_of_biaxial_strain": {"(0 0 1)": {"HSE06": -40, "DD-r²SCAN": -21, "r²SCAN": -20, "HSEsol": -32}}, "meV_per_%_of_strain_under_uniaxial_stress": {"[1 0 0]": {"HSE06": 12, "DD-r²SCAN": 20, "r²SCAN": 19, "HSEsol": 16}}}}], "levels": [{"transition": "(-1/-2)", "above_the_valence_band_eV": {"HSE06": 1.27, "DD-r²SCAN": 1.92, "HSEsol": 1.16}, "growth_of_its_distance_from_the_valence_band_meV_per_GPa": {"HSE06": -7, "DD-r²SCAN": -6, "HSEsol": -5}, "growth_of_its_distance_from_the_conduction_band_meV_per_GPa": {"HSE06": 30, "DD-r²SCAN": 29, "HSEsol": 27}}], "agreement_of_the_methods": "Each of the defect's volumes and slopes has 3 to 4 methods. Of the 10 that aren't close to zero, they differ on the sign of 2 (the biaxial slope for the charge -1 on (0 0 1) and the volume of the charge -2), and their range is a median 33% of the largest size. They agree on the order of the charges' volumes.", "series_in_HSE06": {"hydrostatic_pressure": {"volume_change_%": [-1.5, 0.0, 1.5], "pressure_GPa": [2.68, 0.0, -2.45], "band_gap_eV": [3.092, 3.032, 2.974], "charge_-1": {"change_in_formation_energy_meV": [16, 0, -30], "mean_distance_from_H_to_its_1_nearest_O_Å": [0.97, 0.969, 0.969], "mean_distance_from_an_empty_site_of_In_to_its_neighbours_Å": [2.322, 2.351, 2.379]}, "charge_-2": {"change_in_formation_energy_meV": [1, 0, -14], "mean_distance_from_H_to_its_1_nearest_O_Å": [0.97, 0.97, 0.97], "mean_distance_from_an_empty_site_of_In_to_its_neighbours_Å": [2.348, 2.375, 2.402]}, "(-1/-2)_above_the_valence_band_eV": [1.258, 1.274, 1.291]}, "biaxial_strain_on_(0 0 1)": {"strain_%": [-2.0, -1.0, 0.0, 1.0, 2.0], "stress_GPa": [-5.47, -2.64, 0.0, 2.47, 4.77], "volume_change_per_unit_strain": 0.71, "band_gap_eV": [3.303, 3.166, 3.032, 2.904, 2.783], "rise_of_the_valence_top_beyond_its_mean_slope_meV": [0, 0, 0, -1, -5], "charge_-1": {"change_in_formation_energy_meV": [-91, -22, 0, -16, -58], "mean_distance_from_H_to_its_1_nearest_O_Å": [0.971, 0.97, 0.969, 0.969, 0.969], "mean_distance_from_an_empty_site_of_In_to_its_neighbours_Å": [2.299, 2.327, 2.351, 2.372, 2.39]}, "charge_-2": {"change_in_formation_energy_meV": [-32, 9, 0, -50, -126], "mean_distance_from_H_to_its_1_nearest_O_Å": [0.971, 0.971, 0.97, 0.97, 0.969], "mean_distance_from_an_empty_site_of_In_to_its_neighbours_Å": [2.321, 2.35, 2.375, 2.398, 2.419]}, "(-1/-2)_above_the_valence_band_eV": [1.334, 1.305, 1.274, 1.24, 1.206]}, "uniaxial_stress_along_[1 0 0]": {"strain_%": [-1.0, 0.0, 1.0], "stress_GPa": [-1.73, 0.0, 1.7], "volume_change_per_unit_strain": 0.24, "band_gap_eV": [3.063, 3.032, 3.002], "charge_-1": {"change_in_formation_energy_meV": [-33, 0, 23], "mean_distance_from_H_to_its_1_nearest_O_Å": [0.97, 0.969, 0.969], "mean_distance_from_an_empty_site_of_In_to_its_neighbours_Å": [2.343, 2.351, 2.358]}, "charge_-2": {"change_in_formation_energy_meV": [-21, 0, 9], "mean_distance_from_H_to_its_1_nearest_O_Å": [0.97, 0.97, 0.97], "mean_distance_from_an_empty_site_of_In_to_its_neighbours_Å": [2.366, 2.375, 2.384]}, "(-1/-2)_above_the_valence_band_eV": [1.287, 1.274, 1.26]}}, "run_times": ["HSE06 relaxation and search for lower states of the perfect supercell, in the DFT code (168 atoms): 39 s on one H100.", "HSE06 relaxation and search for lower states, in the DFT code, 2 runs (168 atoms): 35 to 50 s each on one H200.", "HSE06 relaxations and searches for lower states under strain of the perfect supercell, in the DFT code, 3 runs (168 atoms): 62 to 110 s each on one H200.", "HSE06 relaxations and searches for lower states under strain, in the DFT code, 2 runs (168 atoms): 218 to 265 s each on one H200.", "DD-r²SCAN relaxation and search for lower states of the perfect supercell, in the DFT code (168 atoms): 48 s on one H200.", "DD-r²SCAN relaxation and search for lower states, in the DFT code, 2 runs (168 atoms): 56 to 57 s each on one H200.", "r²SCAN relaxation and search for lower states of the perfect supercell, in the DFT code (168 atoms): 88 s on 16 vCPUs (AMD EPYC).", "r²SCAN relaxation and search for lower states, in the DFT code, 2 runs (168 atoms): 83 to 238 s each on 16 vCPUs (AMD EPYC).", "HSEsol relaxation and search for lower states of the perfect supercell, in the DFT code (168 atoms): 53 s on one H200.", "HSEsol relaxation and search for lower states, in the DFT code (168 atoms): 59 s on one H100.", "HSEsol relaxation and search for lower states, in the DFT code (168 atoms): 60 s on one H200."]}